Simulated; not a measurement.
{"material": "F-43m ZnS(100) on Pm-3m RbGeI₃(100)", "family": "junctions of semiconductors and insulators", "design": {"substrate": "RbGeI3", "film": "ZnS", "fit": 1}, "method": "One abrupt interface between two stoichiometric slabs in vacuum, at 0 K, with the film strained to the substrate. Indices are on the axes of each space group's standard setting. Each crystal was relaxed beforehand in r²SCAN+rVV10 in VASP. The learned potential PET-MAD ranked its faces and endings, and with D3 chose the arrangement, and but for magnetic metals and some other magnets set the film's thinning and inner displacements and each slab's far face, which DFT holds as they are. r²SCAN+rVV10 in our DFT code (PAW, 480 eV, dipole correction) relaxed up to 6 Å on each side of the interface, and the same atoms of each slab alone, for up to three pairs of endings. The values are those of the pair with the highest work of separation less the cost of its two cuts, which is the potential's less what the bare slabs gain in DFT. Band edges are those of the unstrained bulk crystals in HSE06, plus any spin–orbit shift from r²SCAN in VASP, lined up by the atoms' potentials in each slab's middle, and followed to the interface along any field there.", "check_against_measurements": {"summary": "The valence offsets were compared with published measurements on 103 pairs, whatever face was measured, and the conduction offsets on 40, many of them derived from measured gaps. They were 0.91 and 0.93 eV off (root mean square). Half of the valence offsets were within 0.38 eV, but 19 missed by over 1 eV, and the worst by 3.9 eV. Sorted afterwards, those with a face that is said to be made neutral by a partly filled plane, or with a warning of a field, did no better than predicting no change, and those with a gap of over 6 eV were about 1.2 eV off. The work and the dipole are unchecked. About a fifth of the library was added after this comparison: most of its magnets, ordered alloys and semimetals, every crystal of over 24 atoms, and those with Pr, Nd or a noble gas.", "properties": {"valence offset": {"bar": "missed, with a mean error in a change of 0.92 eV, against a bar of 0.35 and 1.76 for predicting no change", "least_change_taken_as_resolved": "0.95 eV"}, "conduction offset": {"bar": "missed, with a mean error in a change of 0.70 eV, against a bar of 0.35 and 1.42 for predicting no change", "least_change_taken_as_resolved": "0.95 eV"}}}, "warnings": ["Nothing tests how far the two crystals would react in time, or whether this interface could be grown. Other faces, endings or oxygen contents can give very different values."], "caution": "Some of these results are doubtful; see the notes after them.", "substrate": {"formula": "RbGeI3", "space_group": "Pm-3m", "lattice_lengths_A": [5.826, 5.826, 5.826], "face": "(100)", "cells_in_the_ending": 2, "outer_planes_before_relaxing": "GeI₂, Rb₂I₂ at 2.9 Å", "on_the_relaxed_bare_face": "each element's outermost atom lies at a depth of 0.0 Å for I, 0.1 Å for Ge and 3.4 Å for Rb", "hse06_gap_eV": 0.36, "r2scan_rvv10_gap_without_spin_orbit_coupling_eV": 0.33, "spin_orbit_coupling_included": true, "bare_ionisation_energy_eV": 5.16, "bare_electron_affinity_eV": 4.8}, "film": {"formula": "ZnS", "space_group": "F-43m", "lattice_lengths_A": [5.37, 5.37, 5.37], "face": "(100)", "cells_in_the_ending": 2, "outer_planes_before_relaxing": "Zn, S₂ at 1.3 Å, Zn₂ at 2.7 Å", "on_the_relaxed_bare_face": "each element's outermost atom lies at a depth of 0.0 Å for Zn and 0.2 Å for S", "note": "The lattice lengths are the unstrained crystal's, and the bare levels the strained film's.", "hse06_gap_eV": 3.4, "r2scan_rvv10_gap_without_spin_orbit_coupling_eV": 2.7, "spin_orbit_coupling_included": true, "bare_ionisation_energy_eV": 6.21, "bare_electron_affinity_eV": 2.81}, "fit": "10 cells of ZnS(100) on 4 of RbGeI₃(100), with [012] along [001], in 135.8 Å² and 220 atoms; the film is strained by −3.0% and −3.0% in the plane and +3.6% along its normal", "values": {"valence_offset_eV": -2.76, "conduction_offset_eV": 0.28, "work_of_separation_J_per_m2": 0.45, "shortest_distance_across_A": 2.38, "interface_dipole_eV": -1.71, "alignment": "straddling (type I), with the lower conduction edge in RbGeI₃ and the higher valence edge in RbGeI₃"}, "standard_errors": {}, "definitions": {"valence_offset_eV": "The film's valence edge less the substrate's.", "conduction_offset_eV": "The film's conduction edge less the substrate's.", "work_of_separation_J_per_m2": "The energy to part the interface into two relaxed slabs, with the film still strained.", "shortest_distance_across_A": "The shortest distance between an atom of the substrate and one of the film.", "interface_dipole_eV": "How far joining raises the film's levels against the substrate's, from where a common vacuum level puts them."}, "search": ["the learned potential PET-MAD, with D3's dispersion, relaxed 32 placings of 2 pairs of endings, and has a work of separation of 0.46 J/m² for this one", "RbGeI₃(100) is made neutral by a partly filled outer plane, and ends, before relaxing and in 2 cells of its face, in GeI₂, Rb₂I₂ at 2.9 Å", "ZnS(100) is made neutral by a partly filled outer plane, and ends, before relaxing and in 2 cells of its face, in Zn, S₂ at 1.3 Å, Zn₂ at 2.7 Å"], "other_endings": ["in the same DFT with ZnS ending in S, Zn₂ at 1.3 Å, S₂ at 2.7 Å, which ranks 0.06 J/m² behind: valence offset −1.96 eV, conduction offset +1.08 eV, dipole +0.99 eV and work of separation 0.66 J/m², with a bare ionisation energy of 8.11 eV for ZnS and S–Ge nearest across (its joined cell's furthest atom, of I, moved 2.51 Å; less sure, for a rearranged joined cell, a rearranged bare slab and a slab that may have changed form)"], "bonding": "shortest distance across 2.38 Å (S–Ge, the film's atom first); contacts within 1.17 times their covalent radii and 0.7 Å of both atoms' shortest: S–Ge 2.9 per nm² at 2.38–2.45 Å, Zn–I 2.9 per nm² at 2.46–2.71 Å", "structure": {"cell_A": [[0.0, 11.652, 0.0], [-11.652, 0.0, 0.0], [0.0, 0.0, 57.6]], "symbols": "Ge I I Rb I Rb I Ge I I Ge I I Rb I Rb I Ge I I Ge I I Rb I Rb I Ge I I Ge I I Rb I Rb I Ge I I Ge I I Rb I Rb I Ge I I Ge I I Rb I Rb I Ge I I Ge I I Rb I Rb I Ge I I Ge I I Rb I Rb I Ge I I Zn S S Zn Zn S S Zn Zn S S Zn Zn S S Zn Zn S S Zn Zn S S Zn Zn S S Zn Zn S S Zn Zn S S Zn Zn S S Zn Zn S S Zn Zn S S Zn Zn S S Zn Zn S S Zn Zn S S Zn Zn S S Zn Zn S S Zn Zn S S Zn Zn S S Zn Zn S S Zn Zn S S Zn Zn S S Zn Zn S S Zn Zn S S Zn Zn S S Zn Zn S S Zn Zn S S Zn Zn S S Zn Zn S S Zn Zn S S Zn Zn S S Zn Zn S S Zn Zn S S Zn Zn S S Zn Zn S S Zn", "substrate_atoms": 80, "positions_from_the_learned_potential_A": [[-2.77, 2.74, 7.21], [-0.13, 2.45, 7.63], [-3.67, 0.19, 7.02], [-11.45, 11.33, 10.17], [-3.43, 3.05, 9.9], [-5.93, 0.08, 10.34], [-8.54, 2.95, 9.99], [-2.91, 2.91, 12.92], [0.0, 2.91, 12.92], [-2.91, 0.0, 12.92], [-8.74, 2.91, 12.92], [-5.83, 2.91, 12.92], [-8.74, 0.0, 12.92], [0.0, 0.0, 15.84], [-2.91, 2.91, 15.84], [-5.83, 0.0, 15.84], [-8.74, 2.91, 15.84], [-2.91, 2.91, 18.75], [0.0, 2.91, 18.75], [-2.91, 0.0, 18.75], [-8.74, 2.91, 18.75], [-5.83, 2.91, 18.75], [-8.74, 0.0, 18.75], [0.0, 0.0, 21.66], [-2.91, 2.91, 21.66], [-5.83, 0.0, 21.66], [-8.74, 2.91, 21.66], [-2.91, 2.91, 24.58], [0.0, 2.91, 24.58], [-2.91, 0.0, 24.58], [-8.74, 2.91, 24.58], [-5.83, 2.91, 24.58], [-8.74, 0.0, 24.58], [-11.63, 11.62, 27.1], [-2.96, 2.88, 27.52], [-5.94, 11.62, 27.18], [-8.8, 2.96, 27.45], [-9.65, 3.96, 32.18], [-7.42, 4.84, 30.67], [-8.89, 11.61, 30.18], [-2.77, 8.56, 7.21], [-0.13, 8.28, 7.63], [-3.67, 6.02, 7.02], [-11.45, 5.5, 10.17], [-3.43, 8.88, 9.9], [-5.93, 5.9, 10.34], [-8.54, 8.77, 9.99], [-2.91, 8.74, 12.92], [0.0, 8.74, 12.92], [-2.91, 5.83, 12.92], [-8.74, 8.74, 12.92], [-5.83, 8.74, 12.92], [-8.74, 5.83, 12.92], [0.0, 5.83, 15.84], [-2.91, 8.74, 15.84], [-5.83, 5.83, 15.84], [-8.74, 8.74, 15.84], [-2.91, 8.74, 18.75], [0.0, 8.74, 18.75], [-2.91, 5.83, 18.75], [-8.74, 8.74, 18.75], [-5.83, 8.74, 18.75], [-8.74, 5.83, 18.75], [0.0, 5.83, 21.66], [-2.91, 8.74, 21.66], [-5.83, 5.83, 21.66], [-8.74, 8.74, 21.66], [-2.91, 8.74, 24.58], [0.0, 8.74, 24.58], [-2.91, 5.83, 24.58], [-8.74, 8.74, 24.58], [-5.83, 8.74, 24.58], [-8.74, 5.83, 24.58], [-11.62, 5.81, 26.95], [-2.86, 8.77, 27.5], [-5.86, 5.84, 27.02], [-8.65, 8.66, 27.47], [-7.44, 8.65, 32.22], [-5.24, 9.21, 30.69], [-11.41, 6.74, 30.37], [-4.42, 7.6, 50.58], [-6.4, 6.93, 50.35], [-4.76, 3.59, 50.34], [-6.75, 8.75, 48.91], [-5.59, 5.26, 48.91], [-3.84, 5.86, 47.51], [-7.33, 4.66, 47.51], [-4.42, 7.59, 46.11], [-7.92, 6.42, 46.13], [-6.17, 7.01, 44.74], [-5.0, 3.51, 44.74], [-9.08, 4.1, 43.35], [-5.59, 5.26, 43.35], [-3.84, 5.84, 41.96], [-7.33, 4.68, 41.96], [-4.42, 7.59, 40.57], [-7.92, 6.43, 40.57], [-6.17, 7.01, 39.18], [-5.0, 3.51, 39.18], [-9.11, 4.08, 37.79], [-5.57, 5.26, 37.81], [-3.85, 5.85, 36.4], [-7.31, 4.63, 36.43], [-6.6, 2.96, 35.0], [-7.89, 6.42, 35.16], [-6.22, 7.21, 33.73], [-4.93, 3.42, 33.52], [-5.92, 5.21, 32.75], [-6.75, 2.94, 50.58], [-8.73, 2.26, 50.35], [-7.09, 10.58, 50.34], [-9.08, 4.09, 48.91], [-7.92, 0.6, 48.91], [-6.17, 1.2, 47.51], [-9.66, 11.65, 47.51], [-6.75, 2.93, 46.11], [-10.25, 1.76, 46.13], [-8.5, 2.35, 44.74], [-7.33, 10.5, 44.74], [-11.41, 11.09, 43.35], [-7.92, 0.6, 43.35], [-6.17, 1.18, 41.96], [-9.66, 0.02, 41.96], [-6.75, 2.93, 40.57], [-10.25, 1.77, 40.57], [-8.5, 2.35, 39.18], [-7.33, 10.5, 39.18], [-11.44, 11.08, 37.79], [-7.91, 0.6, 37.8], [-6.17, 1.18, 36.39], [-9.65, 0.01, 36.42], [-9.2, 9.85, 35.06], [-10.34, 1.7, 35.04], [-8.51, 2.43, 33.67], [-7.33, 10.48, 33.72], [-8.3, 0.5, 32.5], [-11.41, 5.27, 50.58], [-1.74, 4.6, 50.35], [-0.1, 1.26, 50.34], [-2.09, 6.42, 48.91], [-0.92, 2.93, 48.91], [-10.83, 3.53, 47.51], [-2.67, 2.33, 47.51], [-11.41, 5.26, 46.11], [-3.26, 4.09, 46.13], [-1.51, 4.68, 44.74], [-0.34, 1.18, 44.74], [-4.42, 1.77, 43.35], [-0.93, 2.93, 43.35], [-10.83, 3.51, 41.96], [-2.67, 2.35, 41.96], [-11.41, 5.26, 40.57], [-3.26, 4.1, 40.57], [-1.51, 4.68, 39.18], [-0.34, 1.18, 39.18], [-4.38, 1.78, 37.77], [-0.96, 2.92, 37.78], [-10.86, 3.5, 36.38], [-2.66, 2.34, 36.33], [-2.1, 0.53, 34.92], [-3.27, 4.14, 34.96], [-1.58, 4.91, 33.52], [-0.24, 0.92, 33.51], [-0.92, 2.92, 33.26], [-2.09, 0.61, 50.58], [-4.07, 11.59, 50.35], [-2.43, 8.25, 50.34], [-4.42, 1.76, 48.91], [-3.26, 9.92, 48.91], [-1.51, 10.52, 47.51], [-5.0, 9.32, 47.51], [-2.09, 0.6, 46.11], [-5.59, 11.09, 46.13], [-3.84, 0.02, 44.74], [-2.67, 8.17, 44.74], [-6.75, 8.76, 43.35], [-3.26, 9.92, 43.35], [-1.51, 10.5, 41.96], [-5.0, 9.34, 41.96], [-2.09, 0.6, 40.57], [-5.59, 11.09, 40.57], [-3.84, 0.02, 39.18], [-2.67, 8.17, 39.18], [-6.73, 8.77, 37.8], [-3.23, 9.93, 37.79], [-1.51, 10.48, 36.37], [-4.98, 9.37, 36.4], [-4.24, 7.67, 35.05], [-5.42, 11.16, 35.01], [-3.89, 0.21, 33.48], [-2.61, 7.99, 33.51], [-3.59, 9.81, 32.78], [-9.08, 9.93, 50.58], [-11.06, 9.26, 50.35], [-9.42, 5.92, 50.34], [-11.41, 11.08, 48.91], [-10.25, 7.59, 48.91], [-8.5, 8.19, 47.51], [-0.34, 6.99, 47.51], [-9.08, 9.92, 46.11], [-0.93, 8.75, 46.13], [-10.83, 9.34, 44.74], [-9.66, 5.84, 44.74], [-2.09, 6.43, 43.35], [-10.25, 7.59, 43.35], [-8.5, 8.17, 41.96], [-0.34, 7.01, 41.96], [-9.08, 9.92, 40.57], [-0.93, 8.76, 40.57], [-10.83, 9.34, 39.18], [-9.66, 5.84, 39.18], [-2.09, 6.43, 37.79], [-10.28, 7.58, 37.81], [-8.51, 8.17, 36.45], [-0.36, 7.05, 36.39], [-11.54, 5.26, 35.05], [-0.93, 8.76, 34.9], [-10.84, 9.45, 33.55], [-9.61, 5.76, 33.72], [-10.37, 7.58, 32.48]], "relaxed_positions_A": [[-2.77, 2.74, 7.21], [-0.13, 2.45, 7.63], [-3.67, 0.19, 7.02], [-11.45, 11.33, 10.17], [-3.43, 3.05, 9.9], [-5.93, 0.08, 10.34], [-8.54, 2.95, 9.99], [-2.91, 2.91, 12.92], [0.0, 2.91, 12.92], [-2.91, 0.0, 12.92], [-8.74, 2.91, 12.92], [-5.83, 2.91, 12.92], [-8.74, 0.0, 12.92], [0.0, 0.0, 15.84], [-2.91, 2.91, 15.84], [-5.83, 0.0, 15.84], [-8.74, 2.91, 15.84], [-2.91, 2.91, 18.75], [0.0, 2.91, 18.75], [-2.91, 0.0, 18.75], [-8.74, 2.91, 18.75], [-5.83, 2.91, 18.75], [-8.74, 0.0, 18.75], [0.0, 0.0, 21.66], [-2.91, 2.91, 21.66], [-5.83, 0.0, 21.66], [-8.74, 2.91, 21.66], [-2.91, 2.91, 24.58], [0.0, 2.91, 24.58], [-2.91, 0.0, 24.58], [-8.74, 2.91, 24.58], [-5.83, 2.91, 24.58], [-8.74, 0.0, 24.58], [-11.65, 11.65, 27.05], [-2.93, 2.91, 27.56], [-5.9, 11.63, 27.08], [-8.81, 2.97, 27.51], [-9.65, 4.0, 32.11], [-7.43, 4.87, 30.67], [-8.92, 11.51, 30.23], [-2.77, 8.56, 7.21], [-0.13, 8.28, 7.63], [-3.67, 6.02, 7.02], [-11.45, 5.5, 10.17], [-3.43, 8.88, 9.9], [-5.93, 5.9, 10.34], [-8.54, 8.77, 9.99], [-2.91, 8.74, 12.92], [0.0, 8.74, 12.92], [-2.91, 5.83, 12.92], [-8.74, 8.74, 12.92], [-5.83, 8.74, 12.92], [-8.74, 5.83, 12.92], [0.0, 5.83, 15.84], [-2.91, 8.74, 15.84], [-5.83, 5.83, 15.84], [-8.74, 8.74, 15.84], [-2.91, 8.74, 18.75], [0.0, 8.74, 18.75], [-2.91, 5.83, 18.75], [-8.74, 8.74, 18.75], [-5.83, 8.74, 18.75], [-8.74, 5.83, 18.75], [0.0, 5.83, 21.66], [-2.91, 8.74, 21.66], [-5.83, 5.83, 21.66], [-8.74, 8.74, 21.66], [-2.91, 8.74, 24.58], [0.0, 8.74, 24.58], [-2.91, 5.83, 24.58], [-8.74, 8.74, 24.58], [-5.83, 8.74, 24.58], [-8.74, 5.83, 24.58], [-11.63, 5.8, 26.91], [-2.88, 8.76, 27.54], [-5.83, 5.84, 26.96], [-8.63, 8.64, 27.53], [-7.45, 8.68, 32.17], [-5.23, 9.2, 30.68], [-11.39, 6.67, 30.37], [-4.42, 7.6, 50.58], [-6.4, 6.93, 50.35], [-4.76, 3.6, 50.35], [-6.75, 8.76, 48.91], [-5.59, 5.26, 48.91], [-3.84, 5.86, 47.52], [-7.33, 4.66, 47.52], [-4.42, 7.59, 46.11], [-7.92, 6.43, 46.13], [-6.17, 7.01, 44.74], [-5.0, 3.52, 44.74], [-9.08, 4.1, 43.35], [-5.59, 5.26, 43.35], [-3.84, 5.85, 41.96], [-7.33, 4.68, 41.96], [-4.42, 7.6, 40.57], [-7.92, 6.43, 40.57], [-6.17, 7.01, 39.18], [-5.0, 3.52, 39.18], [-9.1, 4.09, 37.79], [-5.57, 5.27, 37.81], [-3.85, 5.85, 36.4], [-7.31, 4.64, 36.43], [-6.61, 2.96, 34.99], [-7.89, 6.43, 35.14], [-6.22, 7.22, 33.71], [-4.94, 3.42, 33.52], [-5.91, 5.22, 32.74], [-6.75, 2.94, 50.58], [-8.73, 2.27, 50.35], [-7.09, 10.59, 50.35], [-9.08, 4.1, 48.91], [-7.92, 0.6, 48.91], [-6.17, 1.2, 47.52], [-9.66, 11.66, 47.52], [-6.75, 2.93, 46.11], [-10.25, 1.77, 46.13], [-8.5, 2.35, 44.74], [-7.33, 10.51, 44.74], [-11.41, 11.09, 43.35], [-7.92, 0.6, 43.35], [-6.17, 1.19, 41.96], [-9.66, 0.02, 41.96], [-6.75, 2.93, 40.57], [-10.25, 1.77, 40.57], [-8.5, 2.35, 39.18], [-7.33, 10.51, 39.18], [-11.43, 11.09, 37.78], [-7.91, 0.61, 37.79], [-6.17, 1.19, 36.4], [-9.65, 0.01, 36.41], [-9.2, 9.86, 35.04], [-10.33, 1.71, 35.03], [-8.52, 2.46, 33.65], [-7.32, 10.48, 33.72], [-8.28, 0.52, 32.51], [-11.41, 5.27, 50.58], [-1.74, 4.6, 50.35], [-0.1, 1.27, 50.35], [-2.09, 6.43, 48.91], [-0.92, 2.93, 48.91], [-10.83, 3.53, 47.52], [-2.67, 2.33, 47.52], [-11.41, 5.26, 46.11], [-3.26, 4.1, 46.13], [-1.51, 4.68, 44.74], [-0.34, 1.19, 44.74], [-4.42, 1.77, 43.35], [-0.93, 2.93, 43.35], [-10.83, 3.52, 41.96], [-2.67, 2.35, 41.96], [-11.41, 5.26, 40.57], [-3.26, 4.1, 40.57], [-1.51, 4.68, 39.18], [-0.34, 1.19, 39.18], [-4.39, 1.78, 37.77], [-0.96, 2.92, 37.78], [-10.86, 3.51, 36.39], [-2.66, 2.35, 36.33], [-2.1, 0.53, 34.92], [-3.28, 4.14, 34.96], [-1.59, 4.91, 33.52], [-0.25, 0.93, 33.5], [-0.95, 2.91, 33.23], [-2.09, 0.61, 50.58], [-4.07, 11.59, 50.35], [-2.43, 8.26, 50.35], [-4.42, 1.77, 48.91], [-3.26, 9.92, 48.91], [-1.51, 10.52, 47.52], [-5.0, 9.32, 47.52], [-2.09, 0.6, 46.11], [-5.59, 11.09, 46.13], [-3.84, 0.02, 44.74], [-2.67, 8.18, 44.74], [-6.75, 8.76, 43.35], [-3.26, 9.93, 43.35], [-1.51, 10.51, 41.96], [-5.0, 9.34, 41.96], [-2.09, 0.6, 40.57], [-5.59, 11.09, 40.57], [-3.84, 0.02, 39.18], [-2.67, 8.18, 39.18], [-6.73, 8.77, 37.79], [-3.23, 9.94, 37.79], [-1.5, 10.49, 36.37], [-4.98, 9.37, 36.41], [-4.25, 7.67, 35.04], [-5.42, 11.16, 35.01], [-3.88, 0.2, 33.48], [-2.61, 8.0, 33.51], [-3.59, 9.81, 32.75], [-9.08, 9.93, 50.58], [-11.06, 9.26, 50.35], [-9.42, 5.93, 50.35], [-11.41, 11.09, 48.91], [-10.25, 7.59, 48.91], [-8.5, 8.19, 47.52], [-0.34, 6.99, 47.52], [-9.08, 9.92, 46.11], [-0.93, 8.76, 46.13], [-10.83, 9.34, 44.74], [-9.66, 5.85, 44.74], [-2.09, 6.43, 43.35], [-10.25, 7.6, 43.35], [-8.5, 8.18, 41.96], [-0.34, 7.01, 41.96], [-9.08, 9.93, 40.57], [-0.93, 8.76, 40.57], [-10.83, 9.34, 39.18], [-9.66, 5.85, 39.18], [-2.09, 6.43, 37.79], [-10.28, 7.58, 37.81], [-8.52, 8.18, 36.46], [-0.36, 7.05, 36.39], [-11.54, 5.27, 35.04], [-0.93, 8.77, 34.89], [-10.85, 9.45, 33.54], [-9.62, 5.76, 33.71], [-10.42, 7.57, 32.48]], "largest_force_eV_per_A": 0.028}, "notes_on_the_results": {"known_limit": "Our DFT code often warns that a k-mesh, which is shifted off Γ, lacks the crystal's symmetry. For 107 bulk crystals with that warning, the HSE06 gaps were within 0.1 eV of VASP's. Its effect on the slabs is untested. ", "warnings": ["RbGeI₃'s bare levels, and so the dipole, are those of its partly filled plane, and may be far from a real surface's. So may the line-up, where the crystals hardly bond.", "ZnS's bare levels, and so the dipole, are those of its partly filled plane, and may be far from a real surface's. So may the line-up, where the crystals hardly bond.", "The joined cell has rearranged, moving an atom of I in RbGeI₃ by 2.8 Å, and another search could end elsewhere.", "The crystals have begun to react or mix, and the values include that. These atoms have lost at least half of their shortest bonds to their own crystal, and are bonded to the other: 2 Ge of RbGeI₃ (from I to S).", "Alone, the slab of RbGeI₃ has rearranged, moving an atom of I by 2.9 Å. Its bare levels are that slab's, and the work is measured against it.", "In the joined cell, through much of the slab of RbGeI₃, some distances between neighbours have changed by about 0.3 Å beyond any strain, so it may no longer have the structure that is named."]}, "run_times": ["structure search with the learned potential PET-MAD and D3 (220 atoms): 534 s on 16 vCPUs (Intel Xeon).", "r²SCAN+rVV10 potentials and edges of a bulk crystal in our DFT code, 2 runs (2 to 5 atoms): 4 to 12 s each on 16 vCPUs (AMD EPYC, Intel Xeon).", "HSE06 band edges of a bulk crystal in our DFT code, 2 runs (2 to 5 atoms): 9 to 18 s each on 16 vCPUs (AMD EPYC, Intel Xeon).", "r²SCAN+rVV10 relaxation of a slab in our DFT code, 5 runs (80 to 220 atoms): 76 to 1,486 s each on 16 vCPUs (Intel Xeon).", "r²SCAN+rVV10 single point of a slab in our DFT code, 5 runs (80 to 220 atoms): 68 to 594 s each on 16 vCPUs (Intel Xeon)."]}